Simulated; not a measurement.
{"series": "Local modes of Hf_La–O_i in hexagonal La₂O₃, by charge", "what_changes": "the charge", "about": "These values are gathered from the members' own records, and the series may have further members that aren't given here. A pair of members is compared in the methods that have both. The methods disagree on it if two put it in opposite orders, each by more than any stated margin, and it's otherwise too close to tell if one is within that margin. Signs are counted likewise. A percentage is null where the mean size is within the margin. Agreement between methods doesn't show that they're right.", "quantities": [{"quantity": "the harmonic wavenumber of the highest local vibrational mode of the defect's light atoms and their neighbours, in cm⁻¹", "methods_and_checks": ["Plane-wave PAW DFT in VASP, by finite displacements, in cells of 64 to 224 sites. Each method relaxes the defect itself, on one fixed lattice. A mode counts as local only outside the host's phonon bands, so a defect with none may still vibrate faster than one whose mode lies in a gap between them. Another method's value is for the mode that is highest in r²SCAN, though it may not be that method's own highest. It's r²SCAN's value times their ratio, which may be from a smaller cell or fewer k-points. A small v is a vacancy. For modes of heavier atoms, r²SCAN passed a check against 45 measured lines in semiconductors, with none in an oxide. It found no mode for one. Its harmonic values of the rest were 2.0% off on average and 9% at worst, and its changes between defects in one host were 8% off, with the right sign in 269 of the 270 that were over 3%. HSE06 was about 2% off, and PBEsol and RPBE 3 to 4% too low."], "members": [{"member": "-1", "note": "In r²SCAN it lies 35% above the host's phonon bands. The light atom with the largest share is O (67%), which is nearest to Hf at 1.94 Å and O at 2.43 Å. Its form may be metastable in r²SCAN.", "r²SCAN": 746.0, "HSE06": 751.0, "PBEsol": 723.0, "RPBE": 729.0}, {"member": "+1", "note": "In r²SCAN it lies 66% above the host's phonon bands. The light atom with the largest share is O (52%), which is nearest to O at 1.46 Å and Hf at 2.24 Å.", "r²SCAN": 914.0, "HSE06": 1005.0, "PBEsol": 882.0, "RPBE": 866.0}], "agreement": {"margin": 10.0, "all methods": {"on_each_member's_sign": {"agree": 2, "disagree": 0}, "on_each_pair's_order": {"agree": 1, "disagree": 0}}, "HSE06 against r²SCAN": {"on_each_member's_sign": {"agree": 2, "disagree": 0}, "on_each_pair's_order": {"agree": 1, "disagree": 0}, "mean_difference": 48.0, "mean_absolute_difference_as_percent_of_the_mean_size": 5.8, "mean_absolute_difference_in_changes_between_members_as_percent_of_their_mean_size": 51.2}, "PBEsol against r²SCAN": {"on_each_member's_sign": {"agree": 2, "disagree": 0}, "on_each_pair's_order": {"agree": 1, "disagree": 0}, "mean_difference": -27.5, "mean_absolute_difference_as_percent_of_the_mean_size": 3.3, "mean_absolute_difference_in_changes_between_members_as_percent_of_their_mean_size": 5.4}, "RPBE against r²SCAN": {"on_each_member's_sign": {"agree": 2, "disagree": 0}, "on_each_pair's_order": {"agree": 1, "disagree": 0}, "mean_difference": -32.5, "mean_absolute_difference_as_percent_of_the_mean_size": 3.9, "mean_absolute_difference_in_changes_between_members_as_percent_of_their_mean_size": 18.5}}}]}